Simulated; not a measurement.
{"series": "Single impacts of Cl at 5 eV on bare TiN(100), along the normal", "what_changes": "the aim", "about": "These values are gathered from the members' own records, and the series may have further members that aren't given here. A pair of members is compared in the methods that have both. The methods disagree on it if two put it in opposite orders, each by more than any stated margin, and it's otherwise too close to tell if one is within that margin. Signs are counted likewise. A percentage is null where the mean size is within the margin. Agreement between methods doesn't show that they're right.", "quantities": [{"quantity": "the share of its energy that the projectile takes away, in %", "methods_and_checks": ["Each value is from one trajectory of a neutral atom into a slab at rest, by Born–Oppenheimer dynamics in VASP in the functional that is named. It hasn't been checked against measurements. The periodic cells are small, which can change what leaves and the damage. Such cells were tested against much larger ones with Ar, on a learned potential. Where either cell lost an atom off its top, both lost as many in about 70%. The counts of broken bonds differed by 28% of their mean. Bonds are judged by distance."], "members": [{"member": "a point 0.1 Å from the highest Ti atom", "note": "In r²SCAN: The Cl stays, and once relaxed lies 2.4 Å above the host's top, bonded to 1 Ti (2.38 Å). Nothing leaves within 379 fs. Once relaxed, the slab's remaining atoms are within 0.3 Å of their places, and no bond between them is broken or new. Its own record lists a doubt.", "r²SCAN": 0.0}, {"member": "point 1 of an evenly scattered sequence", "note": "In r²SCAN: The Cl is reflected, but lacks 2.24 eV along the normal to get away, and so would fall back and probably bond, which wasn't followed. Nothing else leaves within 249 fs. No bond is left broken or new. Its own record lists a doubt.", "r²SCAN": 0.0}]}, {"quantity": "the projectile's greatest depth beneath the host's highest atom, in Å", "methods_and_checks": ["Each value is from one trajectory of a neutral atom into a slab at rest, by Born–Oppenheimer dynamics in VASP in the functional that is named. It hasn't been checked against measurements."], "members": [{"member": "a point 0.1 Å from the highest Ti atom", "note": "Its own record lists a doubt.", "r²SCAN": -1.52}, {"member": "point 1 of an evenly scattered sequence", "note": "Its own record lists a doubt.", "r²SCAN": -1.24}]}, {"quantity": "the greatest kinetic energy of any of the slab's atoms, in eV", "methods_and_checks": ["Each value is from one trajectory of a neutral atom into a slab at rest, by Born–Oppenheimer dynamics in VASP in the functional that is named. It hasn't been checked against measurements."], "members": [{"member": "a point 0.1 Å from the highest Ti atom", "note": "Its own record lists a doubt.", "r²SCAN": 4.6}, {"member": "point 1 of an evenly scattered sequence", "note": "Its own record lists a doubt.", "r²SCAN": 2.65}]}, {"quantity": "the potential energy at the step with the greatest force on the projectile, in eV", "methods_and_checks": ["Single points in VASP on structures from one r²SCAN trajectory for each member, counted from the slab at rest and the projectile far away. All the methods share those structures, and what an impact leaves is partly chance, so their agreement doesn't make a jump between members a trend. No such energy has been checked against a measurement."], "members": [{"member": "a point 0.1 Å from the highest Ti atom", "note": "Its own record lists a doubt.", "r²SCAN": 3.19, "r²SCAN+rVV10": 3.01, "PBEsol": 2.79, "RPBE": 3.94}, {"member": "point 1 of an evenly scattered sequence", "note": "Its own record lists a doubt.", "r²SCAN": 2.62, "r²SCAN+rVV10": 2.42, "PBEsol": 2.13, "RPBE": 3.43}], "agreement": {"margin": 0.2, "all methods": {"on_each_member's_sign": {"agree": 2, "disagree": 0}, "on_each_pair's_order": {"agree": 1, "disagree": 0}}, "r²SCAN+rVV10 against r²SCAN": {"on_each_member's_sign": {"agree": 2, "disagree": 0}, "on_each_pair's_order": {"agree": 1, "disagree": 0}, "mean_difference": -0.19, "mean_absolute_difference_as_percent_of_the_mean_size": 6.5, "mean_absolute_difference_in_changes_between_members_as_percent_of_their_mean_size": 3.5}, "PBEsol against r²SCAN": {"on_each_member's_sign": {"agree": 2, "disagree": 0}, "on_each_pair's_order": {"agree": 1, "disagree": 0}, "mean_difference": -0.445, "mean_absolute_difference_as_percent_of_the_mean_size": 15.3, "mean_absolute_difference_in_changes_between_members_as_percent_of_their_mean_size": 15.8}, "RPBE against r²SCAN": {"on_each_member's_sign": {"agree": 2, "disagree": 0}, "on_each_pair's_order": {"agree": 1, "disagree": 0}, "mean_difference": 0.78, "mean_absolute_difference_as_percent_of_the_mean_size": 26.9, "mean_absolute_difference_in_changes_between_members_as_percent_of_their_mean_size": 10.5}}}]}